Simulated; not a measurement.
{"material": "P-1 Nb₂Se₉(010) on P6₃/mmc InSe(0001)", "family": "junctions of semiconductors and insulators", "design": {"substrate": "InSe", "film": "Nb2Se9", "fit": 1}, "method": "One abrupt interface between two stoichiometric slabs in vacuum, at 0 K, with the film strained to the substrate. Each crystal was relaxed beforehand in r²SCAN+rVV10 in VASP. The learned potential PET-MAD ranked its faces and endings, and with D3 chose the arrangement, and but for a ferromagnet set the film's thinning and inner displacements and each slab's far face, which DFT holds as they are. r²SCAN+rVV10 in our DFT code (PAW, 480 eV, dipole correction) relaxed up to 6 Å on each side of the interface, and the same atoms of each slab alone, for up to three pairs of endings. The values are those of the pair with the highest work of separation less what its two cuts cost in the potential. Band edges are those of the unstrained bulk crystals in HSE06, plus any spin–orbit shift from r²SCAN in VASP, lined up by the atoms' potentials in each slab's middle, and followed to the interface along any field there.", "check_against_measurements": {"summary": "The valence offsets were compared with published measurements on 103 pairs, whatever face was measured, and the conduction offsets on 40, many of them derived from measured gaps. They were 0.91 and 0.93 eV off (root mean square). Half of the valence offsets were within 0.38 eV, but 19 missed by over 1 eV, and the worst by 3.9 eV. Sorted afterwards, those with a face that is said to be made neutral by a partly filled plane, or with a warning of a field, did no better than predicting no change, and those with a gap of over 6 eV were about 1.2 eV off. The work and the dipole are unchecked. About a fifth of the library was added after this comparison: most of its magnets, ordered alloys and semimetals, every crystal of over 24 atoms, and those with Pr, Nd or a noble gas.", "properties": {"valence offset": {"bar": "missed, with a mean error in a change of 0.92 eV, against a bar of 0.35 and 1.76 for predicting no change", "least_change_taken_as_resolved": "0.95 eV"}, "conduction offset": {"bar": "missed, with a mean error in a change of 0.70 eV, against a bar of 0.35 and 1.42 for predicting no change", "least_change_taken_as_resolved": "0.95 eV"}}}, "warnings": ["Nothing tests whether the two crystals would react, or whether this interface could be grown. Other faces, endings or oxygen contents can give very different values."], "caution": "Some of these results are doubtful; see the notes after them.", "substrate": {"formula": "InSe", "space_group": "P6_3/mmc", "lattice_lengths_A": [4.026, 4.026, 16.911], "face": "(0001)", "cells_in_the_ending": 1, "outer_planes_before_relaxing": "Se, In at 1.3 Å", "hse06_gap_eV": 1.12, "spin_orbit_coupling_included": true, "bare_ionisation_energy_eV": 5.69, "bare_electron_affinity_eV": 4.57}, "film": {"formula": "Nb2Se9", "space_group": "P-1", "lattice_lengths_A": [8.204, 8.385, 8.469], "face": "(010)", "cells_in_the_ending": 1, "outer_planes_before_relaxing": "Se, Se at 0.6 Å, NbSe at 1.0 Å, Se₄ at 2.4 Å", "hse06_gap_eV": 1.49, "spin_orbit_coupling_included": true, "bare_ionisation_energy_eV": 5.8, "bare_electron_affinity_eV": 4.31}, "fit": "2 cells of Nb₂Se₉(010) on 10 of InSe(0001), with [100] along [11-20], in 140.3 Å² and 252 atoms; the film is strained by +4.1% and −2.7% in the plane and −0.4% along its normal", "values": {"valence_offset_eV": -0.15, "conduction_offset_eV": 0.22, "work_of_separation_J_per_m2": 0.18, "shortest_distance_across_A": 3.25, "interface_dipole_eV": -0.04, "alignment": "between types I and II, as the two valence edges are nearly level"}, "standard_errors": {}, "definitions": {"valence_offset_eV": "The film's valence edge less the substrate's.", "conduction_offset_eV": "The film's conduction edge less the substrate's.", "work_of_separation_J_per_m2": "The energy to part the interface into two relaxed slabs, with the film still strained.", "shortest_distance_across_A": "The shortest distance between an atom of the substrate and one of the film.", "interface_dipole_eV": "How far joining raises the film's levels against the substrate's, from where a common vacuum level puts them."}, "search": ["the learned potential PET-MAD, with D3's dispersion, relaxed 32 placings, and has a work of separation of 0.20 J/m² for this one", "InSe ends, before relaxing and in one cell of its face, in Se, In at 1.3 Å", "Nb₂Se₉ ends, before relaxing and in one cell of its face, in Se, Se at 0.6 Å, NbSe at 1.0 Å, Se₄ at 2.4 Å"], "other_endings": [], "bonding": "shortest distance across 3.25 Å (Se–Se, the film's atom first); contacts within 1.17 times their covalent radii and 0.7 Å of both atoms' shortest: none", "structure": {"cell_A": [[-8.051, 0.0, 0.0], [-2.013, -17.432, 0.0], [0.0, 0.0, 64.0]], "symbols": "Se In In Se Se In In Se Se In In Se Se In In Se Se In In Se Se In In Se Se In In Se Se In In Se Se In In Se Se In In Se Se In In Se Se In In Se Se In In Se Se In In Se Se In In Se Se In In Se Se In In Se Se In In Se Se In In Se Se In In Se Se In In Se Se In In Se Se In In Se Se In In Se Se In In Se Se In In Se Se In In Se Se In In Se Se In In Se Se In In Se Se Se Nb Se Se Se Se Se Nb Se Se Se Se Nb Se Se Se Se Se Nb Se Se Se Se Nb Se Se Se Se Se Nb Se Se Se Se Nb Se Se Se Se Se Nb Se Se Se Se Nb Se Se Se Se Se Nb Se Se Se Se Nb Se Se Se Se Se Nb Se Se Se Se Nb Se Se Se Se Se Nb Se Se Se Se Nb Se Se Se Se Se Nb Se Se Se Se Nb Se Se Se Se Se Nb Se Se Se Se Nb Se Se Se Se Se Nb Se Se Se Se Nb Se Se Se Se Se Nb Se Se Se Se Nb Se Se Se Se Se Nb Se Se", "substrate_atoms": 120, "positions_from_the_learned_potential_A": [[-8.04, -11.62, 7.46], [-6.03, -12.78, 8.73], [-6.04, -12.78, 11.53], [-8.05, -11.62, 12.79], [-6.04, -12.78, 15.92], [-8.05, -11.62, 17.19], [-8.05, -11.62, 19.98], [-6.04, -12.78, 21.25], [-8.05, -11.62, 24.38], [-6.04, -12.78, 25.64], [-6.07, -12.8, 28.43], [-8.06, -11.64, 29.73], [-4.02, -11.62, 7.46], [-2.01, -12.78, 8.73], [-2.01, -12.78, 11.53], [-4.03, -11.62, 12.79], [-2.01, -12.78, 15.92], [-4.03, -11.62, 17.19], [-4.03, -11.62, 19.98], [-2.01, -12.78, 21.25], [-4.03, -11.62, 24.38], [-2.01, -12.78, 25.65], [-2.03, -12.77, 28.45], [-4.07, -11.6, 29.65], [-6.03, -8.13, 7.46], [-4.02, -9.29, 8.73], [-4.03, -9.3, 11.53], [-6.04, -8.13, 12.79], [-4.03, -9.3, 15.92], [-6.04, -8.13, 17.19], [-6.04, -8.13, 19.98], [-4.03, -9.3, 21.25], [-6.04, -8.13, 24.38], [-4.02, -9.29, 25.63], [-4.02, -9.29, 28.42], [-6.02, -8.15, 29.72], [-8.04, -4.64, 7.46], [-6.03, -5.8, 8.73], [-6.04, -5.81, 11.53], [-8.05, -4.65, 12.79], [-6.04, -5.81, 15.92], [-8.05, -4.65, 17.19], [-8.05, -4.65, 19.98], [-6.04, -5.81, 21.25], [-8.05, -4.65, 24.38], [-6.04, -5.81, 25.63], [-5.99, -5.85, 28.4], [-8.0, -4.67, 29.64], [-2.01, -8.13, 7.46], [-8.05, -9.29, 8.73], [-8.05, -9.3, 11.53], [-2.01, -8.13, 12.79], [-8.05, -9.3, 15.92], [-2.01, -8.13, 17.19], [-2.01, -8.13, 19.98], [-8.05, -9.3, 21.25], [-2.01, -8.13, 24.38], [-8.05, -9.3, 25.65], [-8.04, -9.31, 28.46], [-2.0, -8.13, 29.72], [-4.02, -4.64, 7.46], [-2.01, -5.8, 8.73], [-2.01, -5.81, 11.53], [-4.03, -4.65, 12.79], [-2.01, -5.81, 15.92], [-4.03, -4.65, 17.19], [-4.03, -4.65, 19.98], [-2.01, -5.81, 21.25], [-4.03, -4.65, 24.38], [-2.01, -5.81, 25.64], [-1.99, -5.82, 28.43], [-4.02, -4.68, 29.69], [-6.03, -1.16, 7.46], [-4.02, -2.32, 8.73], [-4.03, -2.32, 11.53], [-6.04, -1.16, 12.79], [-4.03, -2.32, 15.92], [-6.04, -1.16, 17.19], [-6.04, -1.16, 19.98], [-4.03, -2.32, 21.25], [-6.04, -1.16, 24.38], [-4.03, -2.32, 25.66], [-4.04, -2.33, 28.47], [-6.05, -1.17, 29.77], [-2.01, -1.16, 7.46], [-8.05, -2.32, 8.73], [-8.05, -2.32, 11.53], [-2.01, -1.16, 12.79], [-8.05, -2.32, 15.92], [-2.01, -1.16, 17.19], [-2.01, -1.16, 19.98], [-8.05, -2.32, 21.25], [-2.01, -1.16, 24.38], [-8.05, -2.32, 25.65], [-8.05, -2.3, 28.45], [-2.02, -1.16, 29.73], [-6.03, -15.1, 7.46], [-4.02, -16.26, 8.73], [-4.03, -16.27, 11.53], [-6.04, -15.11, 12.79], [-4.03, -16.27, 15.92], [-6.04, -15.11, 17.19], [-6.04, -15.11, 19.98], [-4.03, -16.27, 21.25], [-6.04, -15.11, 24.38], [-4.03, -16.27, 25.65], [-4.08, -16.29, 28.44], [-6.06, -15.11, 29.74], [-2.01, -15.1, 7.46], [-8.05, -16.26, 8.73], [-8.05, -16.27, 11.53], [-2.01, -15.11, 12.79], [-8.05, -16.27, 15.92], [-2.01, -15.11, 17.19], [-2.01, -15.11, 19.98], [-8.05, -16.27, 21.25], [-2.01, -15.11, 24.38], [-8.05, -16.27, 25.66], [-8.06, -16.29, 28.46], [-2.06, -15.12, 29.68], [-5.87, -11.3, 56.54], [-7.82, -8.55, 55.74], [-5.39, -9.44, 54.91], [-3.8, -11.33, 55.47], [-5.27, -6.89, 54.7], [-8.59, -13.56, 54.0], [-9.12, -9.57, 54.04], [-1.56, -6.02, 54.03], [-7.52, -7.45, 53.33], [-3.27, -8.3, 54.0], [-6.28, -9.93, 52.74], [-2.76, -11.66, 51.91], [-5.16, -12.7, 51.75], [-9.62, -14.03, 51.67], [-6.47, -6.66, 50.98], [-8.37, -11.81, 50.98], [-8.46, -7.85, 50.89], [-3.03, -5.83, 50.77], [-4.85, -9.65, 49.66], [-3.84, -12.11, 49.53], [-9.37, -12.94, 49.16], [-2.83, -9.87, 48.56], [-5.95, -12.98, 48.2], [-7.45, -9.9, 47.6], [-4.94, -10.73, 47.23], [-3.92, -13.19, 47.1], [-4.75, -8.3, 46.0], [-7.37, -6.27, 45.87], [-8.47, -11.03, 45.8], [-1.31, -7.46, 45.79], [-7.22, -8.8, 45.07], [-3.64, -10.13, 45.0], [-6.04, -11.18, 44.85], [-2.48, -13.06, 43.68], [-4.9, -14.12, 43.52], [-8.35, -6.73, 43.46], [-6.21, -8.06, 42.74], [-8.11, -13.2, 42.74], [-8.19, -9.25, 42.65], [-2.76, -7.22, 42.53], [-4.59, -11.05, 41.42], [-3.58, -13.51, 41.29], [-8.11, -5.62, 40.93], [-2.57, -11.26, 40.32], [-4.68, -5.66, 39.96], [-7.19, -11.29, 39.37], [-4.68, -12.12, 39.0], [-2.66, -5.87, 38.86], [-4.49, -9.7, 37.77], [-7.11, -7.67, 37.63], [-8.21, -12.43, 37.56], [-1.06, -8.84, 37.4], [-6.94, -10.21, 36.83], [-3.37, -11.52, 36.77], [-5.75, -12.58, 36.62], [-1.2, -5.62, 35.86], [-4.2, -7.21, 34.3], [-7.98, -8.04, 35.14], [-5.91, -9.49, 34.48], [-6.38, -5.91, 34.49], [-7.94, -10.65, 34.49], [-2.14, -8.53, 33.64], [-4.55, -12.81, 33.09], [-2.07, -5.95, 33.67], [-7.71, -6.83, 32.77], [-2.31, -12.43, 32.55], [-4.87, -2.58, 56.54], [-8.83, -17.26, 55.74], [-4.38, -0.73, 54.91], [-2.8, -2.61, 55.47], [-6.27, -15.6, 54.7], [-7.58, -4.85, 54.0], [-8.11, -0.86, 54.04], [-2.57, -14.74, 54.03], [-8.53, -16.16, 53.33], [-4.27, -17.01, 54.0], [-5.28, -1.22, 52.74], [-1.76, -2.94, 51.91], [-4.15, -3.99, 51.75], [-8.62, -5.31, 51.67], [-7.47, -15.38, 50.98], [-7.37, -3.09, 50.98], [-9.46, -16.57, 50.89], [-4.03, -14.54, 50.77], [-3.85, -0.94, 49.66], [-2.83, -3.4, 49.53], [-8.37, -4.23, 49.16], [-1.82, -1.15, 48.56], [-4.94, -4.26, 48.2], [-6.45, -1.18, 47.6], [-3.94, -2.01, 47.23], [-2.92, -4.47, 47.1], [-5.76, -17.02, 46.0], [-8.38, -14.99, 45.87], [-7.47, -2.32, 45.8], [-2.32, -16.18, 45.79], [-6.21, -0.08, 45.07], [-2.63, -1.41, 45.0], [-5.03, -2.46, 44.85], [-1.47, -4.34, 43.68], [-3.89, -5.4, 43.52], [-9.36, -15.44, 43.46], [-7.21, -16.78, 42.74], [-7.11, -4.49, 42.74], [-7.19, -0.54, 42.65], [-3.77, -15.94, 42.53], [-3.58, -2.34, 41.42], [-2.57, -4.79, 41.29], [-9.11, -14.34, 40.93], [-1.56, -2.55, 40.32], [-5.69, -14.38, 39.96], [-6.19, -2.58, 39.37], [-3.68, -3.41, 39.0], [-3.66, -14.58, 38.86], [-3.48, -0.98, 37.77], [-8.12, -16.39, 37.63], [-7.21, -3.71, 37.56], [-0.05, -0.13, 37.35], [-5.93, -1.49, 36.83], [-2.36, -2.81, 36.78], [-4.78, -3.88, 36.63], [-2.17, -14.37, 35.85], [-5.06, -15.96, 34.16], [-8.92, -16.74, 35.11], [-4.84, -0.79, 34.5], [-7.24, -14.64, 34.53], [-6.89, -1.93, 34.48], [-3.0, -17.22, 33.44], [-3.68, -4.04, 33.32], [-2.92, -14.65, 33.61], [-8.54, -15.51, 32.78], [-1.57, -3.84, 32.35]], "relaxed_positions_A": [[-8.04, -11.62, 7.46], [-6.03, -12.78, 8.73], [-6.04, -12.78, 11.53], [-8.05, -11.62, 12.79], [-6.04, -12.78, 15.92], [-8.05, -11.62, 17.19], [-8.05, -11.62, 19.98], [-6.04, -12.78, 21.25], [-8.05, -11.62, 24.38], [-6.04, -12.78, 25.64], [-6.07, -12.79, 28.42], [-8.06, -11.62, 29.72], [-4.02, -11.62, 7.46], [-2.01, -12.78, 8.73], [-2.01, -12.78, 11.53], [-4.03, -11.62, 12.79], [-2.01, -12.78, 15.92], [-4.03, -11.62, 17.19], [-4.03, -11.62, 19.98], [-2.01, -12.78, 21.25], [-4.03, -11.62, 24.38], [-2.01, -12.78, 25.65], [-2.03, -12.76, 28.44], [-4.07, -11.59, 29.63], [-6.03, -8.13, 7.46], [-4.02, -9.29, 8.73], [-4.03, -9.3, 11.53], [-6.04, -8.13, 12.79], [-4.03, -9.3, 15.92], [-6.04, -8.13, 17.19], [-6.04, -8.13, 19.98], [-4.03, -9.3, 21.25], [-6.04, -8.13, 24.38], [-4.02, -9.29, 25.63], [-4.02, -9.27, 28.4], [-6.02, -8.13, 29.7], [-8.04, -4.64, 7.46], [-6.03, -5.8, 8.73], [-6.04, -5.81, 11.53], [-8.05, -4.65, 12.79], [-6.04, -5.81, 15.92], [-8.05, -4.65, 17.19], [-8.05, -4.65, 19.98], [-6.04, -5.81, 21.25], [-8.05, -4.65, 24.38], [-6.04, -5.81, 25.62], [-5.99, -5.84, 28.39], [-7.99, -4.65, 29.63], [-2.01, -8.13, 7.46], [-8.05, -9.29, 8.73], [-8.05, -9.3, 11.53], [-2.01, -8.13, 12.79], [-8.05, -9.3, 15.92], [-2.01, -8.13, 17.19], [-2.01, -8.13, 19.98], [-8.05, -9.3, 21.25], [-2.01, -8.13, 24.38], [-8.05, -9.3, 25.65], [-8.04, -9.3, 28.44], [-2.01, -8.13, 29.7], [-4.02, -4.64, 7.46], [-2.01, -5.8, 8.73], [-2.01, -5.81, 11.53], [-4.03, -4.65, 12.79], [-2.01, -5.81, 15.92], [-4.03, -4.65, 17.19], [-4.03, -4.65, 19.98], [-2.01, -5.81, 21.25], [-4.03, -4.65, 24.38], [-2.01, -5.81, 25.64], [-2.0, -5.81, 28.43], [-4.02, -4.67, 29.68], [-6.03, -1.16, 7.46], [-4.02, -2.32, 8.73], [-4.03, -2.32, 11.53], [-6.04, -1.16, 12.79], [-4.03, -2.32, 15.92], [-6.04, -1.16, 17.19], [-6.04, -1.16, 19.98], [-4.03, -2.32, 21.25], [-6.04, -1.16, 24.38], [-4.03, -2.32, 25.65], [-4.03, -2.32, 28.45], [-6.04, -1.16, 29.74], [-2.01, -1.16, 7.46], [-8.05, -2.32, 8.73], [-8.05, -2.32, 11.53], [-2.01, -1.16, 12.79], [-8.05, -2.32, 15.92], [-2.01, -1.16, 17.19], [-2.01, -1.16, 19.98], [-8.05, -2.32, 21.25], [-2.01, -1.16, 24.38], [-8.05, -2.32, 25.65], [-8.05, -2.29, 28.44], [-2.02, -1.15, 29.72], [-6.03, -15.1, 7.46], [-4.02, -16.26, 8.73], [-4.03, -16.27, 11.53], [-6.04, -15.11, 12.79], [-4.03, -16.27, 15.92], [-6.04, -15.11, 17.19], [-6.04, -15.11, 19.98], [-4.03, -16.27, 21.25], [-6.04, -15.11, 24.38], [-4.03, -16.27, 25.64], [-4.07, -16.28, 28.42], [-6.05, -15.1, 29.73], [-2.01, -15.1, 7.46], [-8.05, -16.26, 8.73], [-8.05, -16.27, 11.53], [-2.01, -15.11, 12.79], [-8.05, -16.27, 15.92], [-2.01, -15.11, 17.19], [-2.01, -15.11, 19.98], [-8.05, -16.27, 21.25], [-2.01, -15.11, 24.38], [-8.05, -16.27, 25.65], [-8.05, -16.27, 28.45], [-2.06, -15.11, 29.66], [-5.86, -11.31, 56.57], [-7.81, -8.56, 55.76], [-5.37, -9.46, 54.93], [-3.79, -11.34, 55.5], [-5.25, -6.9, 54.73], [-8.57, -13.58, 54.02], [-9.11, -9.59, 54.07], [-1.55, -6.04, 54.06], [-7.51, -7.46, 53.36], [-3.26, -8.31, 54.02], [-6.27, -9.95, 52.77], [-2.75, -11.67, 51.94], [-5.14, -12.72, 51.78], [-9.61, -14.04, 51.7], [-6.45, -6.68, 51.0], [-8.36, -11.82, 51.0], [-8.44, -7.87, 50.92], [-3.01, -5.84, 50.79], [-4.84, -9.67, 49.69], [-3.82, -12.13, 49.56], [-9.36, -12.96, 49.19], [-2.81, -9.88, 48.59], [-5.94, -13.0, 48.22], [-7.44, -9.91, 47.63], [-4.93, -10.74, 47.26], [-3.91, -13.2, 47.13], [-4.74, -8.31, 46.03], [-7.36, -6.29, 45.89], [-8.46, -11.05, 45.83], [-1.3, -7.48, 45.82], [-7.2, -8.81, 45.1], [-3.62, -10.14, 45.03], [-6.03, -11.19, 44.87], [-2.47, -13.07, 43.71], [-4.88, -14.13, 43.54], [-8.34, -6.74, 43.48], [-6.19, -8.07, 42.77], [-8.1, -13.22, 42.77], [-8.18, -9.27, 42.68], [-2.75, -7.24, 42.56], [-4.58, -11.07, 41.45], [-3.56, -13.52, 41.32], [-8.09, -5.64, 40.95], [-2.55, -11.28, 40.35], [-4.67, -5.68, 39.99], [-7.18, -11.31, 39.39], [-4.67, -12.14, 39.02], [-2.64, -5.88, 38.89], [-4.47, -9.71, 37.79], [-7.1, -7.68, 37.66], [-8.2, -12.44, 37.59], [-1.07, -8.85, 37.44], [-6.93, -10.25, 36.9], [-3.32, -11.56, 36.83], [-5.72, -12.6, 36.63], [-1.22, -5.65, 35.87], [-4.24, -7.19, 34.32], [-8.0, -7.98, 35.15], [-5.93, -9.47, 34.52], [-6.39, -5.88, 34.48], [-7.97, -10.64, 34.58], [-2.12, -8.55, 33.67], [-4.51, -12.72, 33.16], [-2.11, -5.97, 33.68], [-7.76, -6.85, 32.79], [-2.29, -12.47, 32.5], [-4.85, -2.6, 56.57], [-8.81, -17.28, 55.76], [-4.37, -0.74, 54.93], [-2.78, -2.63, 55.5], [-6.26, -15.62, 54.73], [-7.57, -4.86, 54.02], [-8.1, -0.87, 54.07], [-2.55, -14.75, 54.06], [-8.52, -16.18, 53.36], [-4.26, -17.02, 54.02], [-5.26, -1.23, 52.77], [-1.74, -2.95, 51.94], [-4.14, -4.0, 51.78], [-8.6, -5.33, 51.7], [-7.46, -15.39, 51.0], [-7.35, -3.11, 51.0], [-9.45, -16.58, 50.92], [-4.02, -14.56, 50.79], [-3.83, -0.95, 49.69], [-2.82, -3.41, 49.56], [-8.36, -4.24, 49.19], [-1.81, -1.16, 48.59], [-4.93, -4.28, 48.22], [-6.43, -1.19, 47.63], [-3.92, -2.03, 47.26], [-2.9, -4.49, 47.13], [-5.74, -17.03, 46.03], [-8.37, -15.0, 45.89], [-7.45, -2.33, 45.83], [-2.3, -16.19, 45.82], [-6.2, -0.1, 45.1], [-2.62, -1.43, 45.03], [-5.02, -2.48, 44.87], [-1.46, -4.35, 43.71], [-3.88, -5.41, 43.54], [-9.35, -15.46, 43.48], [-7.2, -16.79, 42.77], [-7.09, -4.5, 42.77], [-7.18, -0.55, 42.68], [-3.76, -15.95, 42.56], [-3.57, -2.35, 41.45], [-2.56, -4.81, 41.32], [-9.1, -14.35, 40.95], [-1.55, -2.56, 40.35], [-5.68, -14.39, 39.99], [-6.17, -2.59, 39.39], [-3.66, -3.42, 39.02], [-3.65, -14.6, 38.89], [-3.47, -0.99, 37.79], [-8.1, -16.4, 37.66], [-7.19, -3.73, 37.59], [-0.05, -0.13, 37.38], [-5.91, -1.53, 36.89], [-2.31, -2.85, 36.84], [-4.74, -3.9, 36.64], [-2.16, -14.39, 35.85], [-5.1, -15.93, 34.16], [-8.91, -16.69, 35.12], [-4.84, -0.77, 34.55], [-7.23, -14.6, 34.52], [-6.89, -1.91, 34.54], [-2.95, -17.22, 33.48], [-3.67, -4.02, 33.32], [-2.95, -14.66, 33.62], [-8.57, -15.51, 32.8], [-1.57, -3.88, 32.33]], "largest_force_eV_per_A": 0.021}, "notes_on_the_results": {"warnings": ["Alone, the slab of Nb₂Se₉ has states deep in its gap, as a face that isn't fully reconstructed does. Its bare levels, the dipole and the work may therefore be far from a real surface's.", "The joined cell has next to no gap in r²SCAN, so the offsets depend on how the states there are filled.", "The interface has rearranged, moving an atom of Se in Nb₂Se₉ by 1.3 Å. The work includes that, and another search could end elsewhere."]}, "run_times": ["structure search with the learned potential PET-MAD and D3 (252 atoms): 407 s on 16 vCPUs (AMD EPYC).", "r²SCAN+rVV10 potentials and edges of a bulk crystal in our DFT code, 2 runs (8 to 22 atoms): 8 to 24 s each on 16 vCPUs (AMD EPYC, Intel Xeon).", "HSE06 band edges of a bulk crystal in our DFT code (8 atoms): 14 s on 16 vCPUs (Intel Xeon).", "HSE06 band edges of a bulk crystal in our DFT code (22 atoms): 25 s on 60 vCPUs (AMD EPYC).", "r²SCAN+rVV10 relaxation of a slab in our DFT code (252 atoms): 2,197 s on 60 vCPUs (AMD EPYC).", "r²SCAN+rVV10 single point of a slab in our DFT code (252 atoms): 502 s on 60 vCPUs (AMD EPYC).", "r²SCAN+rVV10 relaxation of a slab in our DFT code, 2 runs (120 to 132 atoms): 125 to 544 s each on 16 vCPUs (AMD EPYC).", "r²SCAN+rVV10 single point of a slab in our DFT code, 2 runs (120 to 132 atoms): 200 to 209 s each on 16 vCPUs (AMD EPYC).", "r²SCAN+rVV10 relaxation of a slab in our DFT code, with no result as it stopped with an error, 2 runs: 367 to 385 s each on 16 vCPUs (AMD EPYC)."]}